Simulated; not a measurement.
{"formula": "ScPt3Ga2", "space_group": "P6_3/mmc", "property": "orbital make-up of the electronic states", "method": {"name": "r²SCAN, with Löwdin's projections of the states", "program": "our DFT code", "known_error": "In our tests on 61 crystals, our DFT code and VASP agreed within 0.05 eV on a centre and 1 point on a share nine times in ten, but another choice of orbitals often changes a share by 10 to 60% of itself, and typically moves a centre by 0.1 eV, or by 0.3 for an early metal's d and 0.7 for a metal's p."}, "notes": ["Our DFT code projects the states on free atoms' orbitals, made orthogonal by Löwdin's method, and our own script averages over energy, so counts and shares are approximate.", "A shell's centre is the mean energy of the middle 80% of its filled states, over all its element's atoms, and its marks are the means around their 10% and 90% points. Its count includes its share of the bonds, so a formally empty shell has one too.", "Energies are from the Fermi level, and states are counted down to −12 eV, or −17 for Sc 3d, Ga 4s and Ga 4p. A shell may have gaps between its marks, so its centre is a mean and needn't be a level. Weight in a distant band can pull a mark far out, and the centre too.", "Densities of states are of both spins, and are converged to about 5%, except beside narrow peaks and in dips. Those at the Fermi level are averaged over about 0.1 eV, so beside a steep edge they take in its tail.", "The rest of the states lies in shells that aren't named, such as most elements' outer s, or in no orbital, as between the atoms. Most metals' empty p shells aren't projected on, so their neighbours' counts and shares take in part of that weight.", "The d shell of Sc is wide enough to take in part of the neighbours' states, so its weight in the filled states and at the Fermi level can be too high.", "These states are calculated without spin–orbit coupling, which would split Pt 5d."], "values": {"filled_shells": {"Sc 3d": {"electrons_per_atom": 1.7, "centre_eV": -2.97, "lower_mark_eV": -6.4, "upper_mark_eV": -0.5}, "Pt 5d": {"electrons_per_atom": 9.0, "centre_eV": -4.03, "lower_mark_eV": -6.1, "upper_mark_eV": -2.2}, "Ga 4s": {"electrons_per_atom": 1.2, "centre_eV": -7.64, "lower_mark_eV": -10.2, "upper_mark_eV": -2.4}, "Ga 4p": {"electrons_per_atom": 2.3, "centre_eV": -4.33, "lower_mark_eV": -8.1, "upper_mark_eV": -0.9}}, "states_at_the_fermi_level_per_eV_per_atom": 0.29, "mean_states_per_eV_per_atom_in_ranges_from_the_fermi_level": {"−1.5 to 0 eV": 0.33, "−0.3 to 0 eV": 0.22, "0 to 0.3 eV": 0.37, "0 to 1.5 eV": 0.46}, "shares_at_the_fermi_level_percent": {"Pt 5d": 33, "Sc 3d": 27, "Ga 4p": 22, "Ga 4s": 5, "the rest": 13}, "states_at_the_fermi_level_per_eV_per_atom_of_its_element": {"Sc 3d": 0.46, "Pt 5d": 0.19, "Ga 4s": 0.04, "Ga 4p": 0.19}}, "structure": {"cell": {"a": 4.312, "c": 11.936}, "sites": [["Sc", "2b", 0, 0, 0.25], ["Pt", "2a", 0, 0, 0], ["Pt", "4f", "1/3", "2/3", 0.13], ["Ga", "4f", "1/3", "2/3", 0.5897]], "relaxed_in": "r²SCAN", "starting_structure": "a guess, made by putting other elements into another crystal's structure, and relaxing or resizing it with learned potentials"}, "ground_state": {"method": "r²SCAN", "program": "our DFT code", "energy_above_hull_meV_per_atom": 0, "magnetic_order": "none"}, "notes_on_the_results": {"notes": ["Within 1.5 eV of the Fermi level the density of states, per eV and atom and averaged over about 0.1 eV, is highest (0.57) at the upper end of that range. Within 1.5 eV of the Fermi level it is lowest (0.22) at −0.15 eV."]}, "run_times": {"this_property": ["Our DFT code, r²SCAN single point with density of states (12 atoms, 300 k-points, 1,944-point k-mesh for the density of states): 19 s on 16 vCPUs (AMD EPYC)."]}}